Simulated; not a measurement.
{"property": "nucleation of a metal on a surface: a small cluster, flat against heaped", "metal": "Bi", "atoms": 2, "substrate": "bare TaC(100)", "series": ["Bi clusters on bare TaC(100), by the number of atoms", "Clusters of 2 atoms on bare TaC(100), by the metal", "Clusters of 2 Bi atoms, by the substrate"], "slab": "The slab was cut from the bulk crystal, with 4 atomic layers. The lowest 2 are held at the bulk's places. Its cell has 104 atoms. ", "method": "Plane-wave PAW DFT, with a dipole correction, a 3×3 k-mesh and 0.15 eV of Gaussian smearing, from which the energies are extrapolated to none. r²SCAN+rVV10 (cutoff 450 eV) chose the structures. RPBE (420 eV) and PBEsol (420 eV) relaxed those again wherever they give a value, with no wider search. All are on r²SCAN+rVV10's lattice. In the DFT code each final energy had a search for lower electronic states with collinear spins, which doesn't try every magnetic order. There is no spin–orbit, zero-point or thermal term, and no vibrations were calculated. The free atom is in each method's lowest state, which needn't be the real atom's.", "search": "The learned potentials PET-MAD-S v1.6.0 and PET-OMat-S v1.0.0 (with D3) and a third one relaxed 350 random, grown and altered starts, and any that split or came within 4.3 Å of its periodic image was dropped. r²SCAN+rVV10 at 450 eV on a 2×2 k-mesh shifted off Γ began to relax 12 of their low structures, and went on with 8, of which 2 had the full settings. A potential also chose some of the relaxations' steps, but every structure here ends on DFT's own forces (at most 0.06 eV/Å, or 0.08 in the other relaxed methods).", "definitions": "A cluster is heaped if an atom sits on top of others, or stands over 1.2 Å above one and clearly further from the slab, so an upright one counts. Any other is called flat, and can be tilted, puckered or even three-dimensional. Either may be a saddle. One under which a bond of the slab has parted counts apart, as reacted. Reactions, alloying and defects weren't searched for. But for their difference, the energies are of the lower of flat and heaped, and a positive binding is a gain.", "known_errors": "This method missed our own marks against measurements. In r²SCAN+rVV10, dimers' binding on metals had a median error of 47% (0.09 eV; always guessing the measured median gives 34%), too strong in 6 of 14, with the right sign in 10 of 11 changes over 0.1 eV. Lone atoms' binding, nearly all on metals, had a median error of 26% (0.53 eV; always guessing the measured median gives 15%), too strong in 21 of 26, with the right sign in 48 of 62 changes over 0.1 eV. Whether the flat cluster of six is the lower gave the observed wetting in 50 of 59 pairs, and wrongly said 'wets' in 9 and 'does not wet' in 0, while guessing that metals alone are wetted gets 50. No nitride, silica or passivated face was among these. A search of twice the effort from another seed, on 25 random pairs of this sort, ended over 0.1 eV lower for 8 of 129 structures and as much higher for 1 (by at most 1.2 eV, or 11% of that one's binding against free atoms). It found 6 forms that the first hadn't, and missed 3. With a denser mesh (and a metal one layer thicker) or a wider sheet, the binding per atom of 12 clusters of four against free atoms moved by at most 0.09 eV (2%). Heaped less flat moved by at most 0.11 eV (10% of its mean size), but for one case whose new search missed the lowest heap, by 2.0 eV.", "energies_eV": {"binding per atom, against lone adatoms": {"r²SCAN+rVV10": -0.16, "RPBE": -0.15, "PBEsol": -0.12}, "binding of the last atom, against a lone adatom": {"r²SCAN+rVV10": -0.32, "RPBE": -0.29, "PBEsol": -0.25}, "binding per atom, against free atoms": {"r²SCAN+rVV10": 2.76, "RPBE": 2.12, "PBEsol": 3.11}}, "agreement_on_the_sign": {"binding per atom, against lone adatoms": "all 3 methods agree"}, "forms_not_found": {"heaped": "Of the heaped structures that r²SCAN+rVV10 followed, 3 became flat and 1 fell apart."}, "structures_in_r²SCAN+rVV10": {"surface_cell_ang": [[11.35, 0.0], [0.0, 11.35]], "flat": {"shape": "a line", "raised_atoms": 0, "distances_between_neighbours_ang": [3.83], "each_atom's_nearest_in_the_slab_ang": ["C 2.30", "C 2.30"], "heights_over_the_clean_slab's_highest_atom_but_H_ang": [2.16, 2.16], "largest_move_of_a_slab_atom_but_H_ang": 0.11, "bader_charge_e": -0.06, "atoms'_Hirshfeld_moments_muB": [0.0, 0.0], "moment_of_the_cell_muB": 0.0, "work_function_eV": 3.69, "binding_within_the_cluster_lifted_off_and_frozen_eV": 0.64, "binding_of_that_frozen_cluster_to_the_slab_eV": 4.88, "distance_to_its_periodic_image_ang": 8.4, "atoms_from_its_middle_ang": ["Bi -1.06 -1.60 0.00", "Bi 1.06 1.60 0.00"], "nearest_slab_atoms_ang": ["C -0.86 -1.29 -2.27", "C 0.86 1.28 -2.27", "Ta 0.44 3.56 -2.29", "Ta -3.12 -1.77 -2.28", "Ta 3.12 1.76 -2.28", "Ta -0.43 -3.57 -2.29"]}}, "lone_adatom": {"binding_against_the_free_atom_eV": {"r²SCAN+rVV10": 2.92, "RPBE": 2.27, "PBEsol": 3.23}, "in_r²SCAN+rVV10": {"each_atom's_nearest_in_the_slab_ang": ["C 2.28"], "heights_over_the_clean_slab's_highest_atom_but_H_ang": [2.14], "largest_move_of_a_slab_atom_but_H_ang": 0.14, "bader_charge_e": -0.11, "atoms'_Hirshfeld_moments_muB": [0.0], "moment_of_the_cell_muB": 0.0, "work_function_eV": 3.71}}, "free_atom's_unpaired_electrons": {"r²SCAN+rVV10": 3.0, "RPBE": 3.0, "PBEsol": 3.0}, "clean_slab_in_r²SCAN+rVV10": {"work_function_eV": 3.57}, "run_times": ["relaxations with a learned potential, and not DFT, 4 runs (105 to 106 atoms): 1 to 14 s each on one shared H100.", "search for a cluster's structures on the learned potential PET-MAD-S v1.6.0, 2 runs (105 to 106 atoms): 182 to 388 s each on 8 vCPUs (AMD EPYC).", "search for a cluster's structures on the learned potential PET-OMat-S v1.0.0, 2 runs (105 to 106 atoms): 141 to 232 s each on 8 vCPUs (AMD EPYC, Intel Xeon).", "r²SCAN+rVV10 points of a first look at a cluster, in the DFT code, 3 runs (105 to 106 atoms): 12 to 13 s each on one H100.", "r²SCAN+rVV10 points of a first look at a cluster (first steps chosen on PET-MAD-S v1.6.0, corrected to them), in the DFT code, 7 runs (105 to 106 atoms): 19 to 20 s each on one H100.", "r²SCAN+rVV10 points of a first look at a cluster (first steps chosen on PET-OMat-S v1.0.0, corrected to them), in the DFT code, 6 runs (105 to 106 atoms): 18 to 19 s each on one H100.", "r²SCAN+rVV10 points that relax a cluster (first steps chosen on PET-OMat-S v1.0.0, corrected to them), in the DFT code (106 atoms): 33 s on one H100.", "r²SCAN+rVV10 points that relax a cluster (first steps chosen on PET-MAD-S v1.6.0, corrected to them), in the DFT code, 6 runs (105 to 106 atoms): 23 to 59 s each on one H100.", "r²SCAN+rVV10 points that relax a cluster, with the search for lower states (first steps chosen on PET-OMat-S v1.0.0, corrected to them), in the DFT code (106 atoms): 53 s on one H100.", "r²SCAN+rVV10 points that relax a cluster, with the search for lower states, in the DFT code, 2 runs (106 atoms): 78 to 242 s each on one H100.", "RPBE points that relax a cluster, with the search for lower states, in the DFT code (106 atoms): 38 s on one H100.", "PBEsol points that relax a cluster, with the search for lower states, in the DFT code (106 atoms): 38 s on one H100.", "r²SCAN+rVV10 single points of a cluster lifted off its slab, with the search for lower states, in the DFT code (2 atoms): 11 s on one H100.", "r²SCAN+rVV10 relaxation of a clean slab (104 atoms): 1,177 s on 16 vCPUs (AMD EPYC).", "test of whether clusters break a slab's bonds, on the learned potential PET-MAD-S v1.6.0 (108 atoms): 147 s on 4 vCPUs (AMD EPYC).", "test of whether clusters break a slab's bonds, on the learned potential PET-OMat-S v1.0.0 (108 atoms): 126 s on 4 vCPUs (AMD EPYC).", "drawing of a cluster's random starts, 14 runs (105 to 110 atoms): 2 to 4 s each on 4 vCPUs (AMD EPYC, Intel Xeon).", "r²SCAN+rVV10 points that relax a cluster, with the search for lower states (first steps chosen on PET-MAD-S v1.6.0, corrected to them), in the DFT code (105 atoms): 62 s on one H100.", "RPBE relaxation of a clean slab, 2 runs (104 atoms): 43 to 928 s each on 16 vCPUs (AMD EPYC, Intel Xeon).", "RPBE points that relax a cluster, with the search for lower states (first steps chosen on PET-MAD-S v1.6.0, corrected to them), in the DFT code (105 atoms): 38 s on one H100.", "PBEsol relaxation of a clean slab, 2 runs (104 atoms): 40 to 689 s each on 16 vCPUs (AMD EPYC, Intel Xeon).", "PBEsol points that relax a cluster, with the search for lower states (first steps chosen on PET-MAD-S v1.6.0, corrected to them), in the DFT code (105 atoms): 36 s on one H100.", "r²SCAN+rVV10 single point of a clean slab, with the search for lower states, in the DFT code (104 atoms): 771 s on 16 vCPUs (AMD EPYC).", "r²SCAN+rVV10 states of a free atom in the DFT code (1 atoms): 44 s on 8 vCPUs (AMD EPYC).", "RPBE single point of a clean slab, with the search for lower states, in the DFT code (104 atoms): 477 s on 16 vCPUs (AMD EPYC).", "RPBE states of a free atom in the DFT code (1 atoms): 14 s on 8 vCPUs (AMD EPYC).", "PBEsol single point of a clean slab, with the search for lower states, in the DFT code (104 atoms): 476 s on 16 vCPUs (AMD EPYC).", "PBEsol states of a free atom in the DFT code (1 atoms): 13 s on 8 vCPUs (AMD EPYC)."]}